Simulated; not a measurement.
{"material": "amorphous Si₅₅Y₂₃Sr₂₂ oxynitride with 35% N", "family": "silicate, aluminate and oxynitride glasses", "design": {"Al": 0, "Mg": 0, "Sr": 22, "La": 0, "Y": 23, "Sc": 0, "Ta": 0, "Ti": 0, "nitrogen": 35}, "nominal_atomic_percent": {"Si": 22.75, "Y": 9.52, "Sr": 9.1, "O": 38.11, "N": 20.52}, "method": "One small cell of this glass, which a learned potential quenched from the melt. r²SCAN in the DFT code relaxed the atoms without spin, in a cell whose volume the potential had set, and HSE06 was run on the result. A gap lies between a cell's highest filled and lowest empty levels at Γ, so tail and defect states count. The formation energy is from the elements' crystals and O₂ and N₂ molecules, with no correction. The quench is many orders of magnitude faster than any real melt's, and the glass has no hydrogen or pores, so a deposited film may be denser or lighter. This composition may crystallise, unmix or lose nitrogen when it is really melted.", "check_against_measurements": "None of these values has been checked against measurements.", "atoms_in_the_cell": {"N": 17, "O": 30, "Si": 19, "Sr": 7, "Y": 7}, "shows_crystalline_order": false, "formation_energy_ev_per_atom": -2.482, "r2scan_gap_ev": 2.856, "hse06_gap_ev": 3.689, "relaxation": {"converged": true, "steps": 7, "energy_change_ev": -0.132, "largest_force_left_ev_per_angstrom": 0.048}, "structure_from_the_learned_potential": {"cubic_cell_side_angstrom": 10.367, "positions_angstrom": {"N": [[5.484, 5.398, 4.636], [3.436, 0.398, 5.067], [5.127, 7.351, 2.479], [4.523, 1.06, 1.798], [0.076, 3.942, 4.237], [9.564, 4.81, 9.445], [8.391, 10.324, 9.299], [1.303, 7.177, 7.434], [6.363, 9.323, 7.672], [1.223, 6.631, 0.345], [2.876, 5.348, 5.765], [8.481, 2.602, 2.635], [4.191, 8.901, 0.293], [0.277, 4.391, 1.603], [9.313, 0.17, 4.167], [1.648, 4.074, 9.357], [9.175, 8.52, 7.181]], "O": [[1.262, 9.678, 6.289], [5.933, 6.622, 0.004], [6.147, 4.637, 2.235], [8.25, 0.588, 6.644], [10.113, 2.145, 8.515], [9.004, 5.922, 5.712], [8.196, 3.409, 5.806], [3.641, 9.669, 7.621], [5.17, 1.393, 6.964], [7.262, 9.007, 4.928], [6.888, 5.962, 8.02], [2.577, 0.776, 0.008], [10.105, 7.226, 2.497], [6.786, 8.933, 0.989], [0.071, 4.176, 6.944], [0.995, 7.109, 4.755], [0.971, 9.214, 1.147], [2.722, 2.406, 6.81], [9.106, 8.007, 0.239], [5.202, 4.212, 9.136], [3.247, 8.049, 5.674], [0.928, 9.387, 8.801], [8.898, 0.072, 1.428], [4.484, 3.069, 5.036], [6.709, 1.16, 4.51], [7.586, 6.513, 3.33], [5.077, 0.786, 9.401], [4.202, 6.459, 8.374], [0.38, 1.702, 2.371], [3.238, 4.53, 3.171]], "Si": [[3.927, 1.782, 5.917], [4.132, 0.292, 0.349], [5.421, 7.933, 0.936], [0.478, 8.685, 7.416], [8.012, 9.68, 7.775], [0.213, 7.808, 1.062], [9.484, 4.377, 5.55], [5.588, 5.807, 8.986], [5.135, 0.023, 7.95], [3.966, 4.668, 4.635], [8.183, 9.428, 0.315], [0.671, 5.023, 0.08], [2.073, 6.833, 5.947], [6.002, 6.069, 3.154], [7.864, 0.169, 5.067], [2.909, 9.59, 6.121], [0.166, 3.704, 8.552], [10.052, 3.284, 2.7], [9.176, 1.036, 2.731]], "Sr": [[4.259, 3.431, 1.136], [5.672, 7.351, 6.248], [8.163, 5.534, 1.132], [5.443, 9.799, 3.34], [7.336, 2.441, 8.199], [2.273, 0.231, 2.686], [0.378, 1.642, 6.01]], "Y": [[3.213, 4.307, 7.827], [1.362, 5.648, 3.165], [9.081, 7.746, 4.406], [9.068, 6.345, 7.851], [0.425, 0.647, 10.102], [2.607, 7.96, 9.375], [6.778, 3.294, 4.083]]}}, "structure_relaxed_by_dft": {"cubic_cell_side_angstrom": 10.367, "positions_angstrom": {"N": [[5.506, 5.387, 4.636], [3.415, 0.424, 5.068], [5.112, 7.34, 2.494], [4.471, 1.101, 1.792], [0.104, 3.953, 4.227], [9.55, 4.784, 9.453], [8.404, 10.314, 9.305], [1.289, 7.165, 7.409], [6.351, 9.337, 7.694], [1.203, 6.616, 0.319], [2.882, 5.366, 5.752], [8.498, 2.603, 2.663], [4.202, 8.918, 0.325], [0.324, 4.351, 1.597], [9.31, 0.152, 4.169], [1.653, 4.071, 9.35], [9.164, 8.503, 7.192]], "O": [[1.256, 9.685, 6.308], [5.949, 6.638, 0.012], [6.168, 4.642, 2.222], [8.257, 0.564, 6.65], [10.113, 2.142, 8.492], [9.002, 5.911, 5.7], [8.233, 3.388, 5.794], [3.634, 9.679, 7.628], [5.154, 1.403, 6.97], [7.268, 8.989, 4.93], [6.868, 6.03, 8.007], [2.549, 0.711, 0.005], [10.088, 7.175, 2.478], [6.79, 8.941, 1.02], [0.068, 4.196, 6.95], [1.008, 7.135, 4.717], [0.966, 9.178, 1.148], [2.698, 2.429, 6.832], [9.092, 8.001, 0.243], [5.201, 4.266, 9.129], [3.239, 8.074, 5.648], [0.907, 9.356, 8.804], [8.903, 0.067, 1.436], [4.467, 3.078, 5.055], [6.728, 1.148, 4.52], [7.582, 6.512, 3.333], [5.052, 0.813, 9.405], [4.191, 6.499, 8.389], [0.396, 1.677, 2.385], [3.276, 4.517, 3.164]], "Si": [[3.9, 1.801, 5.94], [4.126, 0.306, 0.359], [5.422, 7.933, 0.957], [0.469, 8.665, 7.41], [8.006, 9.665, 7.788], [0.192, 7.781, 1.055], [9.506, 4.374, 5.541], [5.582, 5.862, 8.987], [5.12, 0.034, 7.967], [3.979, 4.68, 4.634], [8.176, 9.427, 0.33], [0.67, 5.006, 0.075], [2.07, 6.844, 5.923], [5.997, 6.06, 3.15], [7.867, 0.144, 5.072], [2.904, 9.606, 6.129], [0.168, 3.7, 8.547], [10.083, 3.26, 2.701], [9.19, 1.028, 2.738]], "Sr": [[4.25, 3.463, 1.12], [5.67, 7.383, 6.224], [8.19, 5.536, 1.19], [5.476, 9.853, 3.298], [7.37, 2.419, 8.156], [2.273, 0.164, 2.68], [0.355, 1.622, 6.012]], "Y": [[3.214, 4.354, 7.826], [1.397, 5.638, 3.16], [9.082, 7.738, 4.376], [9.067, 6.321, 7.84], [0.42, 0.626, 10.106], [2.607, 8.0, 9.403], [6.765, 3.279, 4.065]]}}, "run_times": ["a learned potential's quench at 7 K/ps in LAMMPS, 4 melts to a run, 4 runs (399 to 401 atoms): 4,186 to 4,285 s each on 4 vCPUs (AMD EPYC).", "a learned potential's quench of 6 small cells in LAMMPS (80 atoms): 208 s on 4 vCPUs (AMD EPYC).", "r²SCAN relaxation, 6 runs (77 to 82 atoms): 27 to 45 s each on 16 vCPUs (AMD EPYC, Intel Xeon).", "r²SCAN single point, 6 runs (77 to 82 atoms): 6 to 14 s each on 16 vCPUs (AMD EPYC, Intel Xeon).", "HSE06 single point, 6 runs (77 to 82 atoms): 18 to 24 s each on 16 vCPUs (AMD EPYC, Intel Xeon)."]}